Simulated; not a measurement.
{"formula": "FrAcSe2", "space_group": "R-3m", "property": "relaxed structure and formation energy", "method": {"name": "r²SCAN+rVV10", "program": "dft", "known_error": "On compounds with a large volume per atom in our tests, it missed measured formation enthalpies by 0.06 eV per atom and volumes by 1.7% on average."}, "notes": ["A learned potential took the relaxation's first steps, and DFT finished it. No distortion of lower symmetry was looked for, except any that an order of spins or orbitals brings, so the crystal may be unstable against one.", "The values with spin–orbit coupling rest on a further run, with no atom moved. All the others leave it out.", "The hull is built from a list of measured and predicted phases of these elements, in the same method. Most of those were relaxed by a learned potential and then loosely by DFT, which in a few left the potential's cell as it was.", "The formation energy is relative to bcc Fr (a calculated form, as the solid has never been made), fcc Ac and trigonal Se.", "Our list of phases has no other structure of this formula, so none was compared.", "Nearly all the compounds of Fr from which the hull is built are copies of like elements' compounds, so a missing competing phase is likelier than usual.", "The gap in r²SCAN+rVV10 is typically 20 to 30% too narrow, by our tests.", "With spin–orbit coupling a gap in r²SCAN+rVV10 is usually too narrow, so it needn't be nearer the real one than the gap without."], "structure": {"cell": {"a": 4.605, "c": 25.56}, "sites": [["Fr", "3a", 0, 0, 0], ["Ac", "3b", 0, 0, 0.5], ["Se", "6c", 0, 0, 0.2314]], "relaxed_in": "r²SCAN+rVV10", "before_relaxation": {"source": "a guess, made by putting other elements into another crystal's structure, with its cell estimated from like compounds, by learned potentials and a fit to DFT's volumes", "space_group": "R-3m", "cell": {"a": 4.647, "c": 25.165}, "sites": [["Fr", "3a", 0, 0, 0], ["Ac", "3b", 0, 0, 0.5], ["Se", "6c", 0, 0, 0.2339]]}}, "values": {"formation_energy_eV_per_atom": -2.062, "energy_above_hull_meV_per_atom": 0, "band_gap_eV": 2.69, "gap_is_direct": false, "least_direct_gap_eV": 2.82, "density_g_per_cm3": 6.45, "volume_Å3_per_atom": 39.11, "magnetic_order": "none", "formation_energy_with_spin_orbit_eV_per_atom": -2.062, "band_gap_with_spin_orbit_eV": 2.53, "least_direct_gap_with_spin_orbit_eV": 2.58, "dimensions_of_bonding": 3, "is_polar": false, "nearest_neighbours_Å": {"Ac–Se": 3.13, "Fr–Se": 3.72}, "neighbours": {"Fr": "6 Se at 3.72 Å [FrSe₆ octahedron, angles 76 to 104°]", "Ac": "6 Se at 3.13 Å [AcSe₆ octahedron, angles 85 to 95°]", "Se": "3 Ac at 3.13 Å and 3 Fr at 3.72 Å"}, "lowest_mixture_of_other_formulas": [{"formula": "Ac2Se3", "space_group": "Pnma", "share_of_atoms": 0.625, "formation_energy_eV_per_atom": -2.384, "structure_is_by_analogy": true}, {"formula": "Fr2Se", "space_group": "Pnma", "share_of_atoms": 0.375, "formation_energy_eV_per_atom": -1.234, "structure_is_by_analogy": true}], "energy_above_that_mixture_meV_per_atom": -109}, "notes_on_the_results": {"notes": ["Through its 6 Se, Ac shares edges with 6 Ac. That count leaves out Fr.", "The relaxed crystal is itself among the listed phases, one built by analogy with a form of CsAcSe₂.", "Francium and actinium have no stable isotopes, so this crystal is radioactive.", "No moments survive from a start with parallel spins.", "The band gap is indirect, from a point near k = (0.26, 0.01, 0.94) to the zone-boundary point k = (0, 0.5, 1). The least direct gap lies at the zone-boundary point k = (0, 0.5, 1). Here k is in the reciprocal axes of the conventional cell."]}, "run_times": {"relaxation_and_ground_state": ["The learned potential PET-MAD, first guess at the structure, which DFT may not use (4 atoms): 12 s on 4 vCPUs (AMD EPYC).", "r²SCAN+rVV10 single point, 2 runs (4 atoms): 14 s (49 k-points) and 36 s (64 k-points, spin-polarised) on 4 vCPUs (Intel Xeon).", "r²SCAN+rVV10 relaxation, 2 runs (4 atoms): 46 s (256 k-points, 3 steps) and 76 s (64 k-points, 7 steps) on 4 vCPUs (Intel Xeon).", "r²SCAN+rVV10 single point with band energies, 3 runs (4 atoms, 64 k-points): from 14 s (bands at 49 k-points) to 25 s (bands at 19 k-points) on 4 vCPUs (Intel Xeon), summing to 57 s.", "r²SCAN+rVV10+SOC single point with band energies (4 atoms, 49 k-points, bands at 9 k-points): 52 s on 4 vCPUs (Intel Xeon).", "r²SCAN+rVV10+SOC single point with band energies (4 atoms, 49 k-points, with a search for the band edges over many further k-points): 70 s on 16 vCPUs (Intel Xeon).", "Together these used 38 vCPU-minutes."]}}